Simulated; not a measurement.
{"formula": "Ca6EuO(PO4)4", "space_group": "R-3m", "property": "effective masses", "method": {"name": "r²SCAN without spin–orbit coupling or phonons, as the bare bands' conductivity masses, averaged over each edge's carriers at 300 K", "program": "The DFT code and BoltzTraP2 26.3.1", "known_error": "We have no test on magnets or on bands as narrow as its holes', whose masses depend strongly on the functional, and whose real carriers often hop as small polarons."}, "notes": ["A carrier's mass is the harmonic mean over directions.", "The distance to the next band is the least at one k-point, among the states within 0.1 eV of the edge.", "A density-of-states mass is that of one band with both spins which would hold as many carriers.", "Spin–orbit coupling on its heavy atoms can change the masses markedly.", "The moments are held in their order, which a real crystal may have lost at 300 K. Another order, even of nearly the same energy, can halve or double a heavy mass.", "Values are capped at 50 mₑ. A heavier mass is only rough, and the interpolation's noise can make it far too light.", "r²SCAN puts europium's filled 4f states too high, so the holes here may be theirs where a real crystal's aren't.", "Coordinates of k are in the reciprocal axes of the conventional cell.", "The remaining notes are on the crystal's structure and ground state.", "r²SCAN can make the volume of a compound of divalent Eu 5% too small.", "r²SCAN puts europium's filled 4f states too high, so the real gap may be much wider than r²SCAN's.", "r²SCAN can choose the wrong magnetic order, or give one to a crystal that really has none."], "caution": "Some of these results are doubtful; see the notes after them.", "structure": {"cell": {"a": 7.045, "c": 24.989}, "sites": [["Ca", "18h", 0.1556, 0.8444, 0.4358], ["Eu", "3a", 0, 0, 0], ["P", "6c", 0, 0, 0.1321], ["P", "6c", 0, 0, 0.3178], ["O", "3b", 0, 0, 0.5], ["O", "6c", 0, 0, 0.1941], ["O", "6c", 0, 0, 0.3799], ["O", "18h", 0.1186, 0.8814, 0.7039], ["O", "18h", 0.1191, 0.8809, 0.1131]], "relaxed_in": "r²SCAN", "starting_structure": "a guess, made by putting other elements into another crystal's structure, and relaxing or resizing it with learned potentials"}, "values": {"electron_mass_mₑ": 0.63, "electron_masses_by_direction_mₑ": {"in the ab plane": 0.67, "along c": 0.56}, "electron_density_of_states_mass_mₑ": 0.39, "effective_density_of_conduction_states_at_300_K_per_cm3": 6e+18, "conduction_bottom_at": "Γ", "distance_to_the_next_conduction_band_of_its_spin_eV": 1.08, "distance_to_the_conduction_bottom_of_the_other_spin_eV": 0.14, "hole_mass_mₑ": "over 50", "hole_masses_by_direction_mₑ": {"in the ab plane": "over 50", "along c": "over 50"}, "hole_density_of_states_mass_mₑ": 21, "effective_density_of_valence_states_at_300_K_per_cm3": 2.4e+21, "valence_top_at": "near k = (0.32, 0.35, 0.5)", "distance_to_the_next_valence_band_of_its_spin_eV": 0.01, "distance_to_the_valence_top_of_the_other_spin_eV": "over 3"}, "ground_state": {"method": "r²SCAN", "program": "dft", "energy_above_hull_meV_per_atom": 5, "magnetic_order": "ferromagnetic", "kind_of_order_is_decided_in_this_method": false}, "notes_on_the_results": {"notes": ["Holes, whose edge lies at a point near k = (0.32, 0.35, 0.5): 130 mₑ in the ab plane and 77000 along c, with a harmonic mean of 200. Their density-of-states mass, that of one band with both spins which would hold as many carriers as all their valleys do, is 21.2 mₑ. At the edge's own wavevector, the next band of its spin lies 0.05 eV lower. Among the states within 0.1 eV of the edge, that vertical distance falls to about 0.01 eV. The other spin's edge lies about 3.22 eV lower.", "The gap of these bands, 1.56 eV, is well under HSE06's, 3.90, so their edges may be other states than the real ones, or have other shapes.", "The remaining notes are on the crystal's structure and ground state.", "The magnetic order is undecided, since the lowest states are too close to rank with confidence. The spins lie 7.0 Å or more apart and hardly couple, so they would be paramagnetic at all but the lowest temperatures.", "The gap depends on the order: in r²SCAN and on the same k-points, another state, with opposed spins and no net moment, has a gap that is 0.06 eV wider."]}, "run_times": {"this_property": ["r²SCAN single point with band energies, 6 runs (28 atoms, 128 k-points, spin-polarised): from 11 s (bands at 1 k-point) to 4.6 min (bands at 320 k-points) on 16 vCPUs, summing to 7.1 min.", "BoltzTraP2, band interpolation and Boltzmann transport (28 atoms, 9 bands, 112 irreducible k-points): 4 s on 4 vCPUs (AMD EPYC).", "Together these used 1.9 vCPU-hours."]}}